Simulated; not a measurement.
{"series": "Selective deposition: RuCp₂ [bis(cyclopentadienyl)ruthenium] on a layer of Si(nPr)(OMe)₃ [trimethoxy(propyl)silane] on each surface", "what_changes": "the surface", "about": "These values are gathered from the members' own records, and the series may have further members that aren't given here. A pair of members is compared in the methods that have both. The methods disagree on it if two put it in opposite orders, each by more than any stated margin, and it's otherwise too close to tell if one is within that margin. Signs are counted likewise. A percentage is null where the mean size is within the margin. Agreement between methods doesn't show that they're right.", "quantities": [{"quantity": "the whole precursor's adsorption energy on the full layer, in eV", "methods_and_checks": ["Plane-wave PAW DFT on slabs in the DFT code. Learned potentials proposed the structures, r²SCAN+rVV10 converged them, and any other method is a single point on those. Energies have no zero-point terms. Each member has the fastest of its searched reactions, by transition-state theory at 250 °C and 10 Pa, so the sort can change along the series. A product can fall back until its by-product leaves, or until a further step uses it up, which is assumed to take a second. An H atom that splits off an arriving molecule on a metal is assumed not to return. The layer is one packing in a small periodic cell, on an ideal slab, and a missing molecule repeats in every cell. A real layer has a range of gaps, and boundaries and dirt, and can spread aside to make room. A co-reactant can also change it, as by hydrolysing a silane's remaining ligands. So these numbers don't say whether a real film grows. No barrier in a layer has been checked against a measurement. Forty cases on layers were searched again, from another seed and with twice the effort. In r²SCAN+rVV10, 76 bound states moved by 0.06 eV on average (5% of the binding), and three were lower by 0.2 to 0.9 eV. 126 reactions' tops moved by 0.15 eV (13% of their mean distance from the gas's level): 12 were lower by 0.2 to 1.3 eV, and 14 higher by 0.2 to 1.0. So the fastest rate at 250 °C moved over a hundredfold on 17 of 75 faces. Both searches share their potentials and their rules for sites, and can miss the same path. These are calculated steps on ideal slabs, and no forecast of whether or where a film grows, even where the methods agree. A rule that we built on such steps called 22 of 50 published cases of selective deposition rightly (44%), where always saying “no selectivity” gets 25."], "members": [{"member": "amorphous SiO₂ with 4.1 OH per nm²", "r²SCAN+rVV10": -0.51, "rev-vdW-DF2": -0.48, "optB88-vdW": -0.7, "HSE06-D3(BJ)": -0.55, "ωB97M-V": -0.57}, {"member": "bare Ru(0001)", "r²SCAN+rVV10": -0.73, "rev-vdW-DF2": -0.62, "optB88-vdW": -0.86}, {"member": "bare TiN(100)", "r²SCAN+rVV10": -0.49, "rev-vdW-DF2": -0.37, "optB88-vdW": -0.61}], "agreement": {"margin": 0.1, "all methods": {"on_each_member's_sign": {"agree": 3, "disagree": 0}, "on_each_pair's_order": {"agree": 2, "disagree": 0, "too_close_to_tell": 1}}, "rev-vdW-DF2 against r²SCAN+rVV10": {"on_each_member's_sign": {"agree": 3, "disagree": 0}, "on_each_pair's_order": {"agree": 2, "disagree": 0, "too_close_to_tell": 1}, "mean_difference": 0.0867, "mean_absolute_difference_as_percent_of_the_mean_size": 15.0, "mean_absolute_difference_in_changes_between_members_as_percent_of_their_mean_size": 37.5}, "optB88-vdW against r²SCAN+rVV10": {"on_each_member's_sign": {"agree": 3, "disagree": 0}, "on_each_pair's_order": {"agree": 2, "disagree": 0, "too_close_to_tell": 1}, "mean_difference": -0.147, "mean_absolute_difference_as_percent_of_the_mean_size": 25.4, "mean_absolute_difference_in_changes_between_members_as_percent_of_their_mean_size": 29.2}}}, {"quantity": "the energy of the fastest reaction's top on the full layer, from the reactants, in eV"}, {"quantity": "the whole precursor's adsorption energy on the layer with one molecule missing, in eV", "methods_and_checks": ["Plane-wave PAW DFT on slabs in the DFT code. Learned potentials proposed the structures, r²SCAN+rVV10 converged them, and any other method is a single point on those. Energies have no zero-point terms. Each member has the fastest of its searched reactions, by transition-state theory at 250 °C and 10 Pa, so the sort can change along the series. A product can fall back until its by-product leaves, or until a further step uses it up, which is assumed to take a second. An H atom that splits off an arriving molecule on a metal is assumed not to return. The layer is one packing in a small periodic cell, on an ideal slab, and a missing molecule repeats in every cell. A real layer has a range of gaps, and boundaries and dirt, and can spread aside to make room. A co-reactant can also change it, as by hydrolysing a silane's remaining ligands. So these numbers don't say whether a real film grows. No barrier in a layer has been checked against a measurement. Forty cases on layers were searched again, from another seed and with twice the effort. In r²SCAN+rVV10, 76 bound states moved by 0.06 eV on average (5% of the binding), and three were lower by 0.2 to 0.9 eV. 126 reactions' tops moved by 0.15 eV (13% of their mean distance from the gas's level): 12 were lower by 0.2 to 1.3 eV, and 14 higher by 0.2 to 1.0. So the fastest rate at 250 °C moved over a hundredfold on 17 of 75 faces. Both searches share their potentials and their rules for sites, and can miss the same path. These are calculated steps on ideal slabs, and no forecast of whether or where a film grows, even where the methods agree. A rule that we built on such steps called 22 of 50 published cases of selective deposition rightly (44%), where always saying “no selectivity” gets 25."], "members": [{"member": "amorphous SiO₂ with 4.1 OH per nm²", "r²SCAN+rVV10": -0.73, "rev-vdW-DF2": -0.66, "optB88-vdW": -0.96, "HSE06-D3(BJ)": -0.75, "ωB97M-V": -0.81}, {"member": "bare Ru(0001)", "note": "It binds more strongly beyond a barrier to its entry.", "r²SCAN+rVV10": -1.04, "rev-vdW-DF2": -0.9, "optB88-vdW": -1.16}, {"member": "bare TiN(100)", "r²SCAN+rVV10": -0.94, "rev-vdW-DF2": -0.75, "optB88-vdW": -1.03}], "agreement": {"margin": 0.1, "all methods": {"on_each_member's_sign": {"agree": 3, "disagree": 0}, "on_each_pair's_order": {"agree": 1, "disagree": 0, "too_close_to_tell": 2}}, "rev-vdW-DF2 against r²SCAN+rVV10": {"on_each_member's_sign": {"agree": 3, "disagree": 0}, "on_each_pair's_order": {"agree": 1, "disagree": 0, "too_close_to_tell": 2}, "mean_difference": 0.133, "mean_absolute_difference_as_percent_of_the_mean_size": 14.8, "mean_absolute_difference_in_changes_between_members_as_percent_of_their_mean_size": 38.7}, "optB88-vdW against r²SCAN+rVV10": {"on_each_member's_sign": {"agree": 3, "disagree": 0}, "on_each_pair's_order": {"agree": 1, "disagree": 0, "too_close_to_tell": 2}, "mean_difference": -0.147, "mean_absolute_difference_as_percent_of_the_mean_size": 16.2, "mean_absolute_difference_in_changes_between_members_as_percent_of_their_mean_size": 45.2}}}, {"quantity": "the energy of the fastest reaction's top on the layer with one molecule missing, from the reactants, in eV"}]}